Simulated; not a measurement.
{"formula": "InP5", "space_group": "Pmc2_1", "property": "Seebeck coefficient against doping and temperature", "of": {"carriers": "holes"}, "method": {"name": "Boltzmann equation at a constant relaxation time, on HSE06's bands with spin–orbit coupling, as our own script fitted them to its levels and r²SCAN's", "program": "The DFT code and BoltzTraP2 26.3.1", "known_error": "In our tests on 16 doped crystals with gaps under 1 eV in r²SCAN, it missed 66 measured coefficients by 20 μV/K in the median, and nine in ten by under 70. Our checks add no k-points between the lines that a note describes, so a value can occasionally be off by several times what they show, above all where many bands cross near an edge, as in a supercell."}, "notes": ["Each mass is that of one parabolic band with as many holes and the same conductivity or Seebeck coefficient. Those are of the holes alone, and count the undoped crystal's own among them.", "The values without an axis are for grains of all orientations side by side.", "While one sign of carrier conducts, the coefficient depends on how the relaxation time changes with energy, and not on its length. The second set of values has scattering in proportion to the density of states, which in doped crystals missed measurements by more, nearly always falling short, and sometimes had the wrong sign.", "Doping only moves the Fermi level in the static crystal's bands, which is crude at 10²¹ per cm³. Phonon drag and polarons are left out, and whether the crystal can be so doped or so heated isn't calculated."], "caution": "Some of these results are doubtful; see the notes after them.", "values": {"net_doping_per_cm3": [1e+18, 1e+19, 1e+20, 1e+21], "seebeck_coefficient_microvolt_per_K": {"300 K": [518, 320, 137, 61], "600 K": [614, 417, 228, 96], "900 K": [426, 476, 287, 121]}, "seebeck_coefficient_with_scattering_by_density_of_states_microvolt_per_K": {"300 K": [480, 284, 104, -3], "600 K": [556, 359, 167, 26], "900 K": [278, 403, 214, 56]}, "seebeck_coefficient_by_axis_microvolt_per_K": {"a": {"300 K": [496, 298, 112, 24], "600 K": [574, 376, 185, 52], "900 K": [492, 430, 239, 85]}, "b": {"300 K": [555, 358, 169, 66], "600 K": [649, 452, 258, 106], "900 K": [334, 501, 312, 134]}, "c": {"300 K": [535, 338, 153, 77], "600 K": [638, 441, 251, 109], "900 K": [442, 497, 307, 129]}}, "conductivity_over_relaxation_time_1e18_per_ohm_m_s": {"300 K": [0.042, 0.41, 4.0, 32], "600 K": [0.038, 0.38, 3.7, 30], "900 K": [0.049, 0.34, 3.3, 28]}, "conductivity_over_relaxation_time_by_axis_1e18_per_ohm_m_s": {"a": {"300 K": [0.066, 0.65, 5.5, 23], "600 K": [0.047, 0.46, 4.1, 20], "900 K": [0.045, 0.34, 3.1, 18]}, "b": {"300 K": [0.021, 0.21, 2.5, 30], "600 K": [0.026, 0.26, 2.7, 28], "900 K": [0.043, 0.27, 2.7, 26]}, "c": {"300 K": [0.038, 0.38, 4.0, 45], "600 K": [0.041, 0.41, 4.1, 43], "900 K": [0.059, 0.41, 4.1, 39]}}, "undoped_seebeck_coefficient_microvolt_per_K": {"600 K": -79, "900 K": -13}, "undoped_seebeck_coefficient_with_scattering_by_density_of_states_microvolt_per_K": {"600 K": -322, "900 K": -152}, "undoped_seebeck_coefficient_by_axis_microvolt_per_K": {"a": {"600 K": 263, "900 K": 211}, "b": {"600 K": -394, "900 K": -166}, "c": {"600 K": null, "900 K": null}}, "undoped_conductivity_over_relaxation_time_1e18_per_ohm_m_s": {"600 K": 0.0011, "900 K": 0.036}, "undoped_conductivity_over_relaxation_time_by_axis_1e18_per_ohm_m_s": {"a": {"600 K": 0.00093, "900 K": 0.027}, "b": {"600 K": 0.0012, "900 K": 0.039}, "c": {"600 K": 0.0011, "900 K": 0.043}}, "undoped_carriers_of_each_sign_per_cm3": {"600 K": 1.3e+16, "900 K": 5.2e+17}, "fermi_level_below_the_valence_band_top_eV": {"300 K": [-0.09, -0.03, 0.05, 0.24], "600 K": [-0.24, -0.12, 0.01, 0.22], "900 K": [-0.4, -0.24, -0.05, 0.2]}, "conductivity_mass_in_electron_masses": {"300 K": [0.68, 0.68, 0.71, 0.87], "600 K": [0.75, 0.75, 0.77, 0.93], "900 K": [0.84, 0.84, 0.86, 1.0]}, "seebeck_mass_in_electron_masses": {"300 K": [1.2, 1.2, 1.2, 2.1], "600 K": [1.3, 1.3, 1.3, 1.7], "900 K": [1.4, 1.4, 1.4, 1.5]}, "highest_power_factor_over_relaxation_time_1e10_W_per_m_K2_s": {"300 K": 12, "600 K": 28, "900 K": 43}, "doping_at_that_power_factor_per_cm3": {"300 K": 1e+21, "600 K": 8e+20, "900 K": 7e+20}, "seebeck_coefficient_at_that_power_factor_microvolt_per_K": {"300 K": 61, "600 K": 107, "900 K": 149}, "with_a_coefficient_of_at_least_100_microvolt_per_K": {"highest_power_factor_over_relaxation_time_1e10_W_per_m_K2_s": {"300 K": 7.5}, "doping_at_that_power_factor_per_cm3": {"300 K": 9e+19}, "seebeck_coefficient_at_that_power_factor_microvolt_per_K": {"300 K": 148}}, "gap_of_these_bands_eV": 0.9}, "structure": {"cell": {"a": 6.447, "b": 6.603, "c": 11.988}, "sites": [["In", "2a", 0, 0.0239, 0], ["In", "2b", 0.5, 0.2455, 0.3318], ["P", "2a", 0, 0.3619, 0.2941], ["P", "2a", 0, 0.3121, 0.8195], ["P", "2a", 0, 0.3952, 0.1158], ["P", "2b", 0.5, 0.1421, 0.9793], ["P", "2b", 0.5, 0.3209, 0.8247], ["P", "2b", 0.5, 0.3847, 0.1066], ["P", "4c", 0.251, 0.394, 0.568], ["P", "4c", 0.2528, 0.1831, 0.7172]], "relaxed_in": "r²SCAN+rVV10", "starting_structure": "a guess, made by putting other elements into another crystal's structure, and relaxing or resizing it with learned potentials"}, "ground_state": {"method": "r²SCAN+rVV10", "program": "dft", "energy_above_hull_meV_per_atom": 103, "magnetic_order": "none"}, "notes_on_the_results": {"notes": ["The bands are r²SCAN's, corrected by a fit to HSE06's own levels at 35 k-points. Near the edges the fit misses a point that is left out of it by about 5 meV, on average.", "The bands have a gap of 0.90 eV, against a gap of 0.65 eV in r²SCAN with spin–orbit coupling. HSE06 was made self-consistent on a thin k-mesh, which can widen a narrow gap by about 0.05 eV.", "Within 0.3 eV of their top, the valence bands have maxima at a point near k = (0.4, 0, 0) (2 valleys) and at a point near k = (0, 0.3, 0.25) (4 valleys, 0.22 eV lower). Here k is in the reciprocal axes of the conventional cell. Valleys with a barrier of under 15 meV between them count as one. Where two bands cross, the interpolation can make the crossing look like a valley.", "The sums count the calculated bands' states within 1.2 eV of the band edges, with BoltzTraP2's limit on the Fermi function's argument (fd._FD_XMAX) set to 60. For the second set, our script finds the mean squared velocity at each energy in bins of 0.005 meV, on up to eight randomly shifted k-meshes.", "BoltzTraP2 interpolated the bands from 1,173 k-points that symmetry leaves distinct, and misses further points near the edges by about 1 meV. The crystal's lattice planes lie up to 12.0 Å apart, so each k-point near a band edge was put on a line of 16 across the zone, at right angles to those planes. As a check, the sums were repeated with lines of half as many, and with a Fourier series that is smoother from one line to the next, each time with other random shifts. That changes the given tables of Seebeck coefficients and conductivities by 4% or less, with a coefficient's size taken as at least 86 μV/K and at most 500. Any that it changes by over 5%, or doesn't give, is null, as is an axis's coefficient wherever its conductivity is. So is any mass or power factor that rests on one, or itself changes by over 10%, or whose best doping isn't settled.", "The undoped crystal's own electrons and holes change the coefficient by 10 μV/K or more up to 10¹⁸ per cm³ at 900 K, and the second set's often at heavier doping and lower temperature too. Those values hang on the gap, and on giving electrons and holes the same relaxation time.", "The undoped values hang on the gap, and the coefficient above all on the assumption that electrons and holes have the same relaxation time. At 600 K they hold only for a perfect crystal, since a real one's defects can outnumber so few carriers. At 300 K so few carriers cross the gap that they aren't given.", "The highest power factor is sought among the dopings of 10¹⁷ to 10²¹ per cm³ that give the coefficient the carriers' own sign, and leave the Fermi level within 0.5 eV of the gap. At 300 K it is still rising at one of those limits. At 300 K its coefficient is under 100 μV/K in size, so the carriers' own conduction of heat would leave a poor thermoelectric.", "The remaining notes are on the crystal's structure and ground state.", "The crystal's strongest bonds, judged by their lengths, formed layers before its relaxation, and now form a three-dimensional network.", "At its size, the gap in r²SCAN+rVV10 is typically 20 to 40% too narrow, by our tests, and can be under half the real one."]}, "run_times": {"this_property": ["r²SCAN single point, 2 runs (24 atoms): 14 s (18 k-points) and 22 s (72 k-points) on 4 vCPUs (AMD EPYC).", "r²SCAN single point with band energies, 3 runs (24 atoms, 48 k-points): from 13 s (bands at 26 k-points) to 17 s (bands at 72 k-points) on 16 vCPUs (AMD EPYC), summing to 44 s.", "r²SCAN+SOC single point with band energies, 10 runs (24 atoms, 48 k-points): from 26 s (bands at 2 k-points) to 4.0 min (bands at 69 k-points) on 16 vCPUs (Intel Xeon), summing to 17 min.", "Gaussian-process model of a hybrid's correction to the bands, 3 runs: 3 s each on 4 vCPUs (AMD EPYC), summing to 9 s.", "HSE06+SOC single point with band energies, 2 runs (24 atoms, 8 k-points, light settings): 5.1 min (bands at 12 k-points) and 7.5 min (bands at 18 k-points) on 32 vCPUs (Intel Xeon).", "r²SCAN+SOC single point with band energies, 9 runs (24 atoms, 48 k-points): from 1.7 min to 5.1 min (both of those: bands at 88 k-points) on 16 vCPUs (Intel Xeon), summing to 25 min.", "BoltzTraP2, band interpolation and Boltzmann transport, 3 runs (24 atoms, 28 bands): from 25 s to 33 s (both of those: 1,173 irreducible k-points) on 4 vCPUs (AMD EPYC), summing to 85 s.", "BoltzTraP2, band interpolation and search for valleys (24 atoms, 28 bands, 389 irreducible k-points): 7 s on 4 vCPUs (AMD EPYC).", "Together these used 18 vCPU-hours."]}}